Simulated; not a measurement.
{"formula": "V7As4", "space_group": "C2/m", "property": "Bader charges", "method": {"name": "r²SCAN, with Bader's analysis of the density", "program": "our DFT code", "known_error": "In our tests on over 100 crystals, our DFT code's and VASP's mean charges of an element differed by 0.01 e in the median, and by about 0.3 e at most, in perchlorates, where our DFT code's match a calculation with all the electrons."}, "notes": ["Sites are numbered by element in the order of the structure's list, and are given only where an element's atoms differ by 0.05 e or more.", "A Bader charge is not an oxidation state: in a salt it's usually smaller, and in an alloy it also counts how the atoms share the space.", "Our own script averages the atoms' charges, and gives any maximum of the density on a bond between two like atoms of a non-metal or metalloid to those atoms.", "Electrons between the atoms, as in an electride, count as an atom's unless the density has a maximum there.", "The remaining notes are on the crystal's structure and ground state.", "r²SCAN can give a metal moments that are too large, or that the real one lacks, and can choose the wrong order."], "values": {"mean_charges_e": {"V": 0.85, "As": -1.48}, "charges_of_unlike_sites_e": {"V1": 0.74, "V2": 0.68, "V3": 0.88, "V4": 0.94, "V5": 0.71, "V6": 0.9, "V7": 0.94, "V8": 0.84, "As1": -1.35, "As2": -1.6, "As3": -1.42, "As4": -1.55}, "mean_basin_volumes_Å3": {"V": 11.3, "As": 19.7}}, "structure": {"cell": {"a": 14.433, "b": 3.38, "c": 13.408, "beta": 104.74}, "sites": [["V", "2a", 0, 0, 0], ["V", "2d", 0, 0.5, 0.5], ["V", "4i", 0.0013, 0, 0.6541], ["V", "4i", 0.1814, 0, 0.5449], ["V", "4i", 0.194, 0, 0.3062], ["V", "4i", 0.2111, 0, 0.7918], ["V", "4i", 0.3383, 0, 0.0315], ["V", "4i", 0.4274, 0, 0.8274], ["As", "4i", 0.0613, 0, 0.8434], ["As", "4i", 0.1773, 0, 0.109], ["As", "4i", 0.3703, 0, 0.3381], ["As", "4i", 0.3716, 0, 0.6011]], "relaxed_in": "r²SCAN", "starting_structure": "a guess, made by putting other elements into another crystal's structure, and relaxing or resizing it with learned potentials"}, "ground_state": {"method": "r²SCAN", "program": "our DFT code", "energy_above_hull_meV_per_atom": 55, "magnetic_order": "antiferromagnetic"}, "run_times": {"this_property": ["Our DFT code, r²SCAN single point with Bader charges (44 atoms, 162 k-points, spin-polarised): 6.8 min on 16 vCPUs (AMD EPYC)."]}}